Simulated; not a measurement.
{"formula": "CaRh6Sn3Si", "space_group": "P-6m2", "property": "orbital make-up of the electronic states", "method": {"name": "r²SCAN, with Löwdin's projections of the states", "program": "our DFT code", "known_error": "In our tests on 61 crystals, our DFT code and VASP agreed within 0.05 eV on a centre and 1 point on a share nine times in ten, but another choice of orbitals often changes a share by 10 to 60% of itself, and typically moves a centre by 0.1 eV, or by 0.3 for an early metal's d and 0.7 for a metal's p."}, "notes": ["Our DFT code projects the states on free atoms' orbitals, made orthogonal by Löwdin's method, and our own script averages over energy, so counts and shares are approximate.", "A shell's centre is the mean energy of the middle 80% of its filled states, over all its element's atoms, and its marks are the means around their 10% and 90% points. Its count includes its share of the bonds, so a formally empty shell has one too.", "Energies are from the Fermi level, and states are counted down to −12 eV, or −17 for Sn 5s, Sn 5p and Si 3p. A shell may have gaps between its marks, so its centre is a mean and needn't be a level. Weight in a distant band can pull a mark far out, and the centre too.", "Densities of states are of both spins, and are converged to about 5%, except beside narrow peaks and in dips. Those at the Fermi level are averaged over about 0.1 eV, so beside a steep edge they take in its tail.", "The rest of the states lies in shells that aren't named, such as most elements' outer s, or in no orbital, as between the atoms. Most metals' empty p shells aren't projected on, so their neighbours' counts and shares take in part of that weight.", "The empty d shell of Ca is projected on for the shares, and not for the counts.", "The d shell of Ca is wide enough to take in part of the neighbours' states, so its weight at the Fermi level can be too high.", "These states are calculated without spin–orbit coupling, which would split Sn 5p."], "structure": {"cell": {"a": 7.465, "c": 3.904}, "sites": [["Ca", "1a", 0, 0, 0], ["Rh", "3j", 0.5215, 0.4785, 0], ["Rh", "3k", 0.2109, 0.7891, 0.5], ["Sn", "3k", 0.8062, 0.1938, 0.5], ["Si", "1c", "1/3", "2/3", 0]], "relaxed_in": "r²SCAN", "starting_structure": "a guess, made by putting other elements into another crystal's structure, and relaxing or resizing it with learned potentials"}, "values": {"filled_shells": {"Rh 4d": {"electrons_per_atom": 8.5, "centre_eV": -2.37, "lower_mark_eV": -4.6, "upper_mark_eV": -0.8}, "Sn 5s": {"electrons_per_atom": 1.4, "centre_eV": -7.93, "lower_mark_eV": -9.9, "upper_mark_eV": -3.4}, "Sn 5p": {"electrons_per_atom": 2.7, "centre_eV": -3.36, "lower_mark_eV": -6.2, "upper_mark_eV": -1.0}, "Si 3p": {"electrons_per_atom": 2.6, "centre_eV": -4.39, "lower_mark_eV": -5.6, "upper_mark_eV": -1.6}}, "states_at_the_fermi_level_per_eV_per_atom": 0.52, "mean_states_per_eV_per_atom_in_ranges_from_the_fermi_level": {"−1.5 to 0 eV": 1.19, "−0.3 to 0 eV": 0.47, "0 to 0.3 eV": 0.41, "0 to 1.5 eV": 0.36}, "shares_at_the_fermi_level_percent": {"Rh 4d": 77, "Sn 5p": 10, "Ca 3d": 3, "Si 3p": 2, "Sn 5s": 2, "the rest": 6}, "states_at_the_fermi_level_per_eV_per_atom_of_its_element": {"Ca 3d": 0.2, "Rh 4d": 0.73, "Sn 5s": 0.033, "Sn 5p": 0.19, "Si 3p": 0.12}}, "ground_state": {"method": "r²SCAN", "program": "our DFT code", "energy_above_hull_meV_per_atom": 0, "magnetic_order": "none"}, "notes_on_the_results": {"notes": ["Within 1.5 eV of the Fermi level the density of states, per eV and atom and averaged over about 0.1 eV, is highest (2.04) at −1.15 eV. It stays above half of that from −1.68 to −0.68 eV, which reaches beyond those 1.5 eV. Within 1.5 eV of the Fermi level it is lowest (0.28) at +0.40 eV."]}, "run_times": {"this_property": ["Our DFT code, r²SCAN single point with density of states, 2 runs (11 atoms, 324 k-points, 1,700-point k-mesh for the density of states): 29 to 32 s each on 16 vCPUs (AMD EPYC).", "Of these, the runs added for the analysis of the shells (methods run: r²SCAN) used 7.7 vCPU-minutes.", "Of these, the runs added for the analysis of the Fermi level (methods run: r²SCAN) used 8.5 vCPU-minutes.", "A calculation may also rest on runs that weren't added for it."]}}